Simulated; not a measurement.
{"material": "R-3m CdCN₂(11-20) on Pnma CaSnO₃(001)", "family": "junctions of semiconductors and insulators", "design": {"substrate": "CaSnO3", "film": "CdCN2", "fit": 1}, "method": "One abrupt interface between two stoichiometric slabs in vacuum, at 0 K, with the film strained to the substrate. Indices are on the axes of each space group's standard setting. Each crystal was relaxed beforehand in r²SCAN+rVV10 in VASP. The learned potential PET-MAD ranked its faces and endings, and with D3 chose the arrangement, and but for magnetic metals and some other magnets set the film's thinning and inner displacements and each slab's far face, which DFT holds as they are. r²SCAN+rVV10 in our DFT code (PAW, 480 eV, dipole correction) relaxed up to 6 Å on each side of the interface, and the same atoms of each slab alone, for up to three pairs of endings. The values are those of the pair with the highest work of separation less the cost of its two cuts, which is the potential's less what the bare slabs gain in DFT. Band edges are those of the unstrained bulk crystals in HSE06, plus any spin–orbit shift from r²SCAN in VASP, lined up by the atoms' potentials in each slab's middle, and followed to the interface along any field there.", "check_against_measurements": {"summary": "The valence offsets were compared with published measurements on 103 pairs, whatever face was measured, and the conduction offsets on 40, many of them derived from measured gaps. They were 0.91 and 0.93 eV off (root mean square). Half of the valence offsets were within 0.38 eV, but 19 missed by over 1 eV, and the worst by 3.9 eV. Sorted afterwards, those with a face that is said to be made neutral by a partly filled plane, or with a warning of a field, did no better than predicting no change, and those with a gap of over 6 eV were about 1.2 eV off. The work and the dipole are unchecked. About a fifth of the library was added after this comparison: most of its magnets, ordered alloys and semimetals, every crystal of over 24 atoms, and those with Pr, Nd or a noble gas.", "properties": {"valence offset": {"bar": "missed, with a mean error in a change of 0.92 eV, against a bar of 0.35 and 1.76 for predicting no change", "least_change_taken_as_resolved": "0.95 eV"}, "conduction offset": {"bar": "missed, with a mean error in a change of 0.70 eV, against a bar of 0.35 and 1.42 for predicting no change", "least_change_taken_as_resolved": "0.95 eV"}}}, "known_limit": "Our DFT code often warns that a k-mesh, which is shifted off Γ, lacks the crystal's symmetry. For 107 bulk crystals with that warning, the HSE06 gaps were within 0.1 eV of VASP's. Its effect on the slabs is untested.", "warnings": ["Nothing tests how far the two crystals would react in time, or whether this interface could be grown. Other faces, endings or oxygen contents can give very different values."], "substrate": {"formula": "CaSnO3", "space_group": "Pnma", "lattice_lengths_A": [5.683, 7.885, 5.51], "face": "(001)", "cells_in_the_ending": 1, "outer_planes_before_relaxing": "O₂, O at 0.5 Å, Ca₂Sn₂ at 1.1 Å, O at 1.7 Å", "on_the_relaxed_bare_face": "each element's outermost atom lies at a depth of 0.0 Å for O, 0.5 Å for Ca and 0.9 Å for Sn", "hse06_gap_eV": 4.21, "r2scan_rvv10_gap_without_spin_orbit_coupling_eV": 3.25, "spin_orbit_coupling_included": true, "bare_ionisation_energy_eV": 7.59, "bare_electron_affinity_eV": 3.38}, "film": {"formula": "CdCN2", "space_group": "R-3m", "lattice_lengths_A": [3.533, 3.533, 14.586], "face": "(11-20)", "cells_in_the_ending": 1, "outer_planes_before_relaxing": "CdCN₂, CdCN₂ at 1.8 Å", "on_the_relaxed_bare_face": "each element's outermost atom lies at a depth of 0.0 Å for C, 0.0 Å for N and 0.2 Å for Cd", "note": "The lattice lengths are the unstrained crystal's, and the bare levels the strained film's.", "hse06_gap_eV": 3.6, "r2scan_rvv10_gap_without_spin_orbit_coupling_eV": 2.73, "spin_orbit_coupling_included": true, "bare_ionisation_energy_eV": 5.5, "bare_electron_affinity_eV": 1.9}, "fit": "3 cells of CdCN₂(11-20) on 2 of CaSnO₃(001), with [1-102] along [110], in 89.6 Å² and 272 atoms; the film is strained by +2.7% and −2.2% in the plane and +0.2% along its normal", "values": {"valence_offset_eV": 1.29, "conduction_offset_eV": 0.68, "work_of_separation_J_per_m2": 1.32, "shortest_distance_across_A": 2.07, "interface_dipole_eV": -0.79, "alignment": "staggered (type II), with the lower conduction edge in CaSnO₃ and the higher valence edge in CdCN₂"}, "standard_errors": {}, "definitions": {"valence_offset_eV": "The film's valence edge less the substrate's.", "conduction_offset_eV": "The film's conduction edge less the substrate's.", "work_of_separation_J_per_m2": "The energy to part the interface into two relaxed slabs, with the film still strained.", "shortest_distance_across_A": "The shortest distance between an atom of the substrate and one of the film.", "interface_dipole_eV": "How far joining raises the film's levels against the substrate's, from where a common vacuum level puts them."}, "search": ["the learned potential PET-MAD, with D3's dispersion, relaxed 32 placings, and has a work of separation of 1.33 J/m² for this one", "CaSnO₃ ends, before relaxing and in one cell of its face, in O₂, O at 0.5 Å, Ca₂Sn₂ at 1.1 Å, O at 1.7 Å", "CdCN₂ ends, before relaxing and in one cell of its face, in CdCN₂, CdCN₂ at 1.8 Å"], "other_endings": [], "bonding": "shortest distance across 2.07 Å (Cd–O, the film's atom first); contacts within 1.17 times their covalent radii and 0.7 Å of both atoms' shortest: Cd–O 5.6 per nm² at 2.07–2.38 Å, N–Sn 3.3 per nm² at 2.31–2.35 Å, N–Ca 5.6 per nm² at 2.59–2.88 Å, C–Ca 2.2 per nm² at 2.77–2.88 Å", "structure": {"cell_A": [[5.683, 7.885, 0.0], [-5.683, 7.885, 0.0], [0.0, 0.0, 51.2]], "symbols": "O O O Ca Sn Sn Ca O O O O O O Ca Sn Sn Ca O O O O O O Ca Sn Sn Ca O O O O O O Ca Sn Sn Ca O O O O O O Ca Sn Sn Ca O O O O O O Ca Sn Sn Ca O O O O O O Ca Sn Sn Ca O O O O O O Ca Sn Sn Ca O O O O O O Ca Sn Sn Ca O O O O O O Ca Sn Sn Ca O O O O O O Ca Sn Sn Ca O O O O O O Ca Sn Sn Ca O O O O O O Ca Sn Sn Ca O O O O O O Ca Sn Sn Ca O O O Cd C N N Cd C N N Cd C N N Cd C N N Cd C N N Cd C N N Cd C N N Cd C N N Cd C N N Cd C N N Cd C N N Cd C N N Cd C N N Cd C N N Cd C N N Cd C N N Cd C N N Cd C N N Cd C N N Cd C N N Cd C N N Cd C N N Cd C N N Cd C N N Cd C N N Cd C N N Cd C N N Cd C N N Cd C N N Cd C N N Cd C N N Cd C N N Cd C N N", "substrate_atoms": 140, "positions_from_the_learned_potential_A": [[1.86, 3.87, 6.86], [-3.83, 7.96, 6.86], [-0.34, 5.91, 7.08], [-2.75, 9.86, 7.61], [-5.54, 7.81, 7.8], [0.15, 4.02, 7.81], [2.97, 5.92, 7.34], [-0.37, 9.86, 7.87], [-1.68, 12.19, 8.79], [4.0, 7.53, 8.79], [1.01, 4.28, 9.6], [1.01, 7.54, 9.6], [-3.12, 9.86, 9.88], [-0.35, 13.8, 10.49], [-2.85, 7.88, 10.47], [2.83, 3.94, 10.48], [0.27, 1.97, 10.57], [3.05, 5.91, 11.05], [-1.18, 11.39, 11.6], [-1.18, 8.32, 11.6], [1.7, 3.52, 12.17], [-3.98, 8.31, 12.17], [0.22, 5.91, 12.69], [-2.54, 9.86, 13.18], [0.0, 0.0, 13.26], [0.0, 3.94, 13.26], [2.54, 5.91, 13.33], [-0.22, 9.86, 13.83], [-1.7, 12.25, 14.34], [3.98, 7.46, 14.34], [1.14, 4.37, 14.92], [1.14, 7.46, 14.92], [-3.06, 9.86, 15.44], [-0.31, 13.8, 15.93], [-2.84, 7.89, 16.01], [-2.84, 11.83, 16.01], [0.31, 1.97, 16.09], [3.06, 5.91, 16.58], [-1.14, 11.4, 17.1], [-1.14, 8.31, 17.1], [1.7, 3.52, 17.68], [-3.98, 8.31, 17.68], [0.22, 5.91, 18.2], [-2.54, 9.86, 18.69], [0.0, 0.0, 18.77], [0.0, 3.94, 18.77], [2.54, 5.91, 18.84], [-0.22, 9.86, 19.34], [-1.7, 12.25, 19.85], [3.98, 7.46, 19.85], [1.17, 4.37, 20.41], [1.16, 7.46, 20.44], [-3.07, 9.85, 20.96], [-0.29, 13.82, 21.45], [-2.84, 7.88, 21.54], [-2.82, 11.82, 21.51], [0.31, 1.98, 21.56], [3.08, 5.93, 22.03], [-1.14, 11.43, 22.62], [-1.06, 8.29, 22.44], [1.74, 3.61, 23.22], [-3.86, 8.32, 23.3], [0.34, 5.9, 23.72], [-2.67, 10.07, 24.38], [-5.68, 7.89, 24.2], [-0.04, 3.93, 24.19], [2.66, 5.92, 24.22], [-0.28, 9.83, 24.85], [-1.68, 12.29, 25.33], [3.95, 7.59, 25.12], [1.86, 11.75, 6.86], [1.86, 7.96, 6.86], [-0.34, 13.8, 7.08], [2.93, 9.86, 7.61], [0.15, 7.81, 7.8], [0.15, 11.91, 7.81], [-2.71, 5.92, 7.34], [-0.37, 1.97, 7.87], [-1.68, 4.3, 8.79], [-1.68, 7.53, 8.79], [1.01, 12.17, 9.6], [-4.67, 7.54, 9.6], [2.57, 9.86, 9.88], [-0.35, 5.91, 10.49], [2.83, 7.88, 10.47], [2.83, 11.83, 10.48], [0.27, 9.86, 10.57], [-2.63, 5.91, 11.05], [-1.18, 3.5, 11.6], [4.5, 8.32, 11.6], [1.7, 11.4, 12.17], [1.7, 8.31, 12.17], [0.22, 13.8, 12.69], [3.15, 9.86, 13.18], [0.0, 7.89, 13.26], [-0.0, 11.83, 13.26], [-3.15, 5.91, 13.33], [-0.22, 1.97, 13.83], [-1.7, 4.37, 14.34], [-1.7, 7.46, 14.34], [1.14, 12.25, 14.92], [-4.54, 7.46, 14.92], [2.62, 9.86, 15.44], [-0.31, 5.91, 15.93], [2.84, 7.89, 16.01], [2.84, 11.83, 16.01], [0.31, 9.86, 16.09], [-2.62, 5.91, 16.58], [-1.14, 3.52, 17.1], [4.54, 8.31, 17.1], [1.7, 11.4, 17.68], [1.7, 8.31, 17.68], [0.22, 13.8, 18.2], [3.15, 9.86, 18.69], [0.0, 7.89, 18.77], [-0.0, 11.83, 18.77], [-3.15, 5.91, 18.84], [-0.22, 1.97, 19.34], [-1.7, 4.37, 19.85], [-1.7, 7.46, 19.85], [1.14, 12.24, 20.46], [-4.52, 7.45, 20.44], [2.62, 9.87, 20.97], [-0.31, 5.88, 21.4], [2.85, 7.91, 21.52], [-2.84, 3.95, 21.58], [0.31, 9.94, 21.57], [-2.6, 5.92, 22.16], [-1.03, 3.61, 22.44], [4.65, 8.23, 22.46], [1.67, 11.31, 23.24], [1.74, 8.27, 23.3], [0.38, 13.8, 23.72], [3.1, 9.76, 24.52], [-0.07, 7.87, 24.11], [-0.01, 11.87, 24.33], [-3.03, 5.98, 24.5], [-0.16, 1.97, 24.7], [-1.83, 4.14, 25.08], [-1.48, 7.47, 25.41], [-1.12, 4.09, 44.12], [-3.96, 8.04, 44.34], [-4.66, 7.03, 44.33], [-3.26, 9.05, 44.33], [1.72, 13.29, 42.7], [-1.12, 6.72, 42.5], [-1.68, 5.63, 42.49], [-0.56, 2.55, 42.5], [-1.13, 4.08, 40.77], [-3.97, 8.03, 40.81], [-4.43, 6.89, 40.81], [-3.5, 9.16, 40.82], [1.71, 13.28, 39.05], [-1.13, 6.71, 39.05], [-1.54, 5.56, 39.05], [-0.71, 2.61, 39.05], [-1.13, 4.08, 37.28], [-3.97, 8.03, 37.28], [-4.38, 6.87, 37.28], [-3.56, 9.18, 37.28], [1.71, 13.28, 35.51], [-1.13, 6.71, 35.51], [-1.54, 5.56, 35.51], [-0.71, 2.61, 35.51], [-1.13, 4.08, 33.74], [-3.97, 8.03, 33.74], [-4.38, 6.87, 33.74], [-3.56, 9.18, 33.74], [1.71, 13.28, 31.97], [-1.13, 6.71, 31.97], [-1.54, 5.56, 31.97], [-0.71, 2.61, 31.97], [-1.17, 4.07, 30.25], [-3.96, 8.03, 30.19], [-4.41, 6.89, 30.15], [-3.51, 9.17, 30.23], [1.59, 13.36, 28.31], [-1.18, 6.69, 28.46], [-1.78, 5.61, 28.42], [-0.64, 2.46, 28.59], [-1.07, 9.19, 26.84], [-4.01, 8.3, 26.51], [-4.61, 7.28, 26.2], [-3.39, 9.33, 26.74], [4.56, 6.72, 44.12], [1.72, 10.67, 44.34], [1.03, 9.66, 44.33], [2.42, 11.68, 44.33], [1.72, 8.03, 42.7], [4.56, 9.35, 42.5], [4.0, 8.26, 42.49], [-0.56, 13.06, 42.5], [4.56, 6.71, 40.77], [1.72, 10.66, 40.81], [1.25, 9.52, 40.81], [2.18, 11.79, 40.82], [1.71, 8.03, 39.05], [4.56, 9.34, 39.05], [4.15, 8.19, 39.05], [-0.71, 13.12, 39.05], [4.56, 6.71, 37.28], [1.72, 10.65, 37.28], [1.31, 9.5, 37.28], [2.13, 11.81, 37.28], [1.71, 8.03, 35.51], [4.56, 9.34, 35.51], [4.15, 8.19, 35.51], [-0.71, 13.12, 35.51], [4.56, 6.71, 33.74], [1.72, 10.65, 33.74], [1.31, 9.5, 33.74], [2.13, 11.81, 33.74], [1.71, 8.03, 31.97], [4.56, 9.34, 31.97], [4.15, 8.19, 31.97], [-0.71, 13.12, 31.97], [4.54, 6.7, 30.25], [1.71, 10.66, 30.18], [1.28, 9.51, 30.21], [2.14, 11.81, 30.14], [1.78, 8.08, 28.36], [4.58, 9.2, 28.51], [4.14, 8.07, 28.47], [-0.69, 13.06, 28.56], [-1.26, 3.88, 27.06], [1.58, 10.97, 26.61], [2.0, 9.86, 26.88], [1.22, 12.11, 26.29], [-1.12, 9.35, 44.12], [1.72, 5.41, 44.34], [1.03, 4.4, 44.33], [2.42, 6.42, 44.33], [1.72, 2.78, 42.7], [-1.12, 11.97, 42.5], [-1.68, 10.89, 42.49], [-0.56, 7.8, 42.5], [-1.13, 9.34, 40.77], [1.72, 5.4, 40.81], [1.25, 4.26, 40.81], [2.18, 6.53, 40.82], [1.71, 2.77, 39.05], [-1.13, 11.97, 39.05], [-1.54, 10.82, 39.05], [-0.71, 7.86, 39.05], [-1.13, 9.34, 37.28], [1.72, 5.4, 37.28], [1.31, 4.24, 37.28], [2.13, 6.55, 37.28], [1.71, 2.77, 35.51], [-1.13, 11.97, 35.51], [-1.54, 10.82, 35.51], [-0.71, 7.86, 35.51], [-1.13, 9.34, 33.74], [1.72, 5.4, 33.74], [1.31, 4.24, 33.74], [2.13, 6.55, 33.74], [1.71, 2.77, 31.97], [-1.13, 11.97, 31.97], [-1.54, 10.82, 31.97], [-0.71, 7.86, 31.97], [-1.11, 9.31, 30.25], [1.69, 5.4, 30.16], [1.23, 4.26, 30.08], [2.15, 6.53, 30.24], [1.7, 2.79, 28.39], [-1.08, 11.89, 28.52], [-1.5, 10.75, 28.49], [-0.59, 7.75, 28.55], [4.35, 6.28, 26.75], [1.36, 5.36, 26.58], [0.9, 4.23, 26.29], [1.87, 6.43, 26.8]], "relaxed_positions_A": [[1.86, 3.87, 6.86], [-3.83, 7.96, 6.86], [-0.34, 5.91, 7.08], [-2.75, 9.86, 7.61], [-5.54, 7.81, 7.8], [0.15, 4.02, 7.81], [2.97, 5.92, 7.34], [-0.37, 9.86, 7.87], [-1.68, 12.19, 8.79], [4.0, 7.53, 8.79], [1.01, 4.28, 9.6], [1.01, 7.54, 9.6], [-3.12, 9.86, 9.88], [-0.35, 13.8, 10.49], [-2.85, 7.88, 10.47], [2.83, 3.94, 10.48], [0.27, 1.97, 10.57], [3.05, 5.91, 11.05], [-1.18, 11.39, 11.6], [-1.18, 8.32, 11.6], [1.7, 3.52, 12.17], [-3.98, 8.31, 12.17], [0.22, 5.91, 12.69], [-2.54, 9.86, 13.18], [0.0, 0.0, 13.26], [0.0, 3.94, 13.26], [2.54, 5.91, 13.33], [-0.22, 9.86, 13.83], [-1.7, 12.25, 14.34], [3.98, 7.46, 14.34], [1.14, 4.37, 14.92], [1.14, 7.46, 14.92], [-3.06, 9.86, 15.44], [-0.31, 13.8, 15.93], [-2.84, 7.89, 16.01], [-2.84, 11.83, 16.01], [0.31, 1.97, 16.09], [3.06, 5.91, 16.58], [-1.14, 11.4, 17.1], [-1.14, 8.31, 17.1], [1.7, 3.52, 17.68], [-3.98, 8.31, 17.68], [0.22, 5.91, 18.2], [-2.54, 9.86, 18.69], [0.0, 0.0, 18.77], [0.0, 3.94, 18.77], [2.54, 5.91, 18.84], [-0.22, 9.86, 19.34], [-1.7, 12.25, 19.85], [3.98, 7.46, 19.85], [1.17, 4.37, 20.41], [1.16, 7.46, 20.43], [-3.08, 9.85, 20.96], [-0.29, 13.81, 21.45], [-2.84, 7.88, 21.54], [-2.82, 11.82, 21.51], [0.31, 1.98, 21.56], [3.08, 5.93, 22.02], [-1.15, 11.43, 22.62], [-1.06, 8.29, 22.43], [1.73, 3.61, 23.22], [-3.87, 8.32, 23.3], [0.34, 5.91, 23.7], [-2.68, 10.08, 24.38], [-5.68, 7.89, 24.2], [-0.04, 3.94, 24.19], [2.65, 5.91, 24.22], [-0.28, 9.83, 24.84], [-1.69, 12.28, 25.33], [3.94, 7.59, 25.11], [1.86, 11.75, 6.86], [1.86, 7.96, 6.86], [-0.34, 13.8, 7.08], [2.93, 9.86, 7.61], [0.15, 7.81, 7.8], [0.15, 11.91, 7.81], [-2.71, 5.92, 7.34], [-0.37, 1.97, 7.87], [-1.68, 4.3, 8.79], [-1.68, 7.53, 8.79], [1.01, 12.17, 9.6], [-4.67, 7.54, 9.6], [2.57, 9.86, 9.88], [-0.35, 5.91, 10.49], [2.83, 7.88, 10.47], [2.83, 11.83, 10.48], [0.27, 9.86, 10.57], [-2.63, 5.91, 11.05], [-1.18, 3.5, 11.6], [4.5, 8.32, 11.6], [1.7, 11.4, 12.17], [1.7, 8.31, 12.17], [0.22, 13.8, 12.69], [3.15, 9.86, 13.18], [0.0, 7.89, 13.26], [0.0, 11.83, 13.26], [-3.15, 5.91, 13.33], [-0.22, 1.97, 13.83], [-1.7, 4.37, 14.34], [-1.7, 7.46, 14.34], [1.14, 12.25, 14.92], [-4.54, 7.46, 14.92], [2.62, 9.86, 15.44], [-0.31, 5.91, 15.93], [2.84, 7.89, 16.01], [2.84, 11.83, 16.01], [0.31, 9.86, 16.09], [-2.62, 5.91, 16.58], [-1.14, 3.52, 17.1], [4.54, 8.31, 17.1], [1.7, 11.4, 17.68], [1.7, 8.31, 17.68], [0.22, 13.8, 18.2], [3.15, 9.86, 18.69], [0.0, 7.89, 18.77], [0.0, 11.83, 18.77], [-3.15, 5.91, 18.84], [-0.22, 1.97, 19.34], [-1.7, 4.37, 19.85], [-1.7, 7.46, 19.85], [1.14, 12.24, 20.46], [-4.52, 7.45, 20.44], [2.61, 9.87, 20.97], [-0.31, 5.88, 21.39], [2.85, 7.91, 21.51], [-2.84, 3.95, 21.58], [0.31, 9.95, 21.58], [-2.6, 5.92, 22.16], [-1.04, 3.6, 22.44], [4.64, 8.24, 22.46], [1.66, 11.31, 23.24], [1.74, 8.27, 23.29], [0.37, 13.8, 23.72], [3.11, 9.76, 24.49], [-0.08, 7.87, 24.1], [-0.02, 11.87, 24.33], [-3.03, 5.98, 24.51], [-0.16, 1.97, 24.71], [-1.83, 4.14, 25.07], [-1.48, 7.46, 25.41], [-1.11, 4.11, 44.11], [-3.95, 8.05, 44.33], [-4.65, 7.04, 44.32], [-3.25, 9.06, 44.32], [1.73, 13.3, 42.69], [-1.11, 6.73, 42.49], [-1.68, 5.65, 42.48], [-0.55, 2.56, 42.49], [-1.12, 4.1, 40.76], [-3.96, 8.04, 40.8], [-4.43, 6.91, 40.81], [-3.49, 9.18, 40.81], [1.72, 13.29, 39.04], [-1.12, 6.72, 39.04], [-1.53, 5.57, 39.04], [-0.71, 2.62, 39.04], [-1.12, 4.1, 37.27], [-3.96, 8.04, 37.27], [-4.37, 6.88, 37.27], [-3.55, 9.19, 37.27], [1.72, 13.29, 35.5], [-1.12, 6.72, 35.5], [-1.53, 5.57, 35.5], [-0.71, 2.62, 35.5], [-1.12, 4.1, 33.73], [-3.96, 8.04, 33.73], [-4.37, 6.88, 33.73], [-3.55, 9.19, 33.73], [1.72, 13.29, 31.96], [-1.12, 6.72, 31.96], [-1.53, 5.57, 31.96], [-0.71, 2.62, 31.96], [-1.17, 4.08, 30.23], [-3.95, 8.04, 30.19], [-4.4, 6.89, 30.14], [-3.5, 9.18, 30.23], [1.6, 13.38, 28.28], [-1.18, 6.67, 28.46], [-1.78, 5.59, 28.41], [-0.64, 2.47, 28.61], [-1.06, 9.17, 26.84], [-4.01, 8.3, 26.52], [-4.61, 7.28, 26.19], [-3.38, 9.32, 26.75], [4.57, 6.73, 44.11], [1.73, 10.68, 44.33], [1.03, 9.67, 44.32], [2.43, 11.69, 44.32], [1.73, 8.05, 42.69], [4.57, 9.36, 42.49], [4.01, 8.27, 42.48], [-0.55, 13.07, 42.49], [4.56, 6.73, 40.76], [1.72, 10.67, 40.8], [1.26, 9.53, 40.81], [2.19, 11.8, 40.81], [1.72, 8.04, 39.04], [4.56, 9.35, 39.04], [4.15, 8.2, 39.04], [-0.71, 13.13, 39.04], [4.56, 6.72, 37.27], [1.72, 10.67, 37.27], [1.31, 9.51, 37.27], [2.14, 11.82, 37.27], [1.72, 8.04, 35.5], [4.56, 9.35, 35.5], [4.15, 8.2, 35.5], [-0.71, 13.13, 35.5], [4.56, 6.72, 33.73], [1.72, 10.67, 33.73], [1.31, 9.51, 33.73], [2.14, 11.82, 33.73], [1.72, 8.04, 31.96], [4.56, 9.35, 31.96], [4.15, 8.2, 31.96], [-0.71, 13.13, 31.96], [4.55, 6.7, 30.24], [1.71, 10.67, 30.18], [1.29, 9.51, 30.2], [2.13, 11.82, 30.14], [1.78, 8.1, 28.36], [4.59, 9.21, 28.53], [4.14, 8.08, 28.48], [-0.68, 13.06, 28.56], [-1.28, 3.84, 27.05], [1.59, 10.97, 26.62], [2.04, 9.87, 26.89], [1.21, 12.11, 26.27], [-1.11, 9.36, 44.11], [1.73, 5.42, 44.33], [1.03, 4.41, 44.32], [2.43, 6.43, 44.32], [1.73, 2.79, 42.69], [-1.11, 11.99, 42.49], [-1.68, 10.9, 42.48], [-0.55, 7.82, 42.49], [-1.12, 9.35, 40.76], [1.72, 5.41, 40.8], [1.26, 4.28, 40.81], [2.19, 6.55, 40.81], [1.72, 2.78, 39.04], [-1.12, 11.98, 39.04], [-1.53, 10.83, 39.04], [-0.71, 7.88, 39.04], [-1.12, 9.35, 37.27], [1.72, 5.41, 37.27], [1.31, 4.26, 37.27], [2.14, 6.56, 37.27], [1.72, 2.78, 35.5], [-1.12, 11.98, 35.5], [-1.53, 10.83, 35.5], [-0.71, 7.88, 35.5], [-1.12, 9.35, 33.73], [1.72, 5.41, 33.73], [1.31, 4.26, 33.73], [2.14, 6.56, 33.73], [1.72, 2.78, 31.96], [-1.12, 11.98, 31.96], [-1.53, 10.83, 31.96], [-0.71, 7.88, 31.96], [-1.11, 9.31, 30.24], [1.7, 5.41, 30.16], [1.24, 4.26, 30.07], [2.16, 6.54, 30.24], [1.71, 2.8, 28.38], [-1.07, 11.89, 28.51], [-1.48, 10.74, 28.47], [-0.61, 7.74, 28.56], [4.35, 6.28, 26.74], [1.35, 5.35, 26.6], [0.9, 4.24, 26.27], [1.89, 6.42, 26.84]], "largest_force_eV_per_A": 0.028}, "run_times": ["structure search with the learned potential PET-MAD and D3 (272 atoms): 948 s on 16 vCPUs (AMD EPYC).", "r²SCAN+rVV10 potentials and edges of a bulk crystal in our DFT code, 2 runs (4 to 20 atoms): 4 to 6 s each on 16 vCPUs (AMD EPYC).", "HSE06 band edges of a bulk crystal in our DFT code (20 atoms): 8 s on 60 vCPUs (AMD EPYC).", "HSE06 band edges of a bulk crystal in our DFT code (4 atoms): 6 s on 16 vCPUs (AMD EPYC).", "r²SCAN+rVV10 relaxation of a slab in our DFT code, 3 runs (132 to 272 atoms): 77 to 366 s each on 16 vCPUs (AMD EPYC).", "r²SCAN+rVV10 single point of a slab in our DFT code, 3 runs (132 to 272 atoms): 74 to 263 s each on 16 vCPUs (AMD EPYC, Intel Xeon)."]}